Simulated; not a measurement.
{"series": "The midpoint of the slip by 1/6[1 1 -2] on (1 1 1) in fcc Al(1−x)Ag(x)", "what_changes": "the composition", "about": "These values are gathered from the members' own records, and the series may have further members that aren't given here. A pair of members is compared in the methods that have both. The methods disagree on it if two put it in opposite orders, each by more than any stated margin, and it's otherwise too close to tell if one is within that margin. Signs are counted likewise. A percentage is null where the mean size is within the margin. Agreement between methods doesn't show that they're right.", "quantities": [{"quantity": "the fault's energy, in mJ/m²", "methods_and_checks": ["r²SCAN relaxed a member in the DFT code, with plane waves and PAW, and any other functional is a single point on that structure, scaled to its own volume but for HSE06 and TASK. The energy of slip hasn't been checked against measurements."], "members": [{"member": "x = 0", "r2SCAN": 209.0, "PBEsol": 162.0, "RPBE": 147.0}, {"member": "x = 0.083", "note": "Its 3 quasirandom cells span 2.0 mJ/m².", "r2SCAN": 198.0, "PBEsol": 163.0, "RPBE": 144.0}, {"member": "x = 0.167", "note": "Its 3 quasirandom cells span 2.8 mJ/m².", "r2SCAN": 193.0, "PBEsol": 167.0, "RPBE": 144.0}], "agreement": {"margin": 3.0, "all methods": {"on_each_member's_sign": {"agree": 3, "disagree": 0}, "on_each_pair's_order": {"agree": 0, "disagree": 2, "too_close_to_tell": 1}}, "PBEsol against r2SCAN": {"on_each_member's_sign": {"agree": 3, "disagree": 0}, "on_each_pair's_order": {"agree": 0, "disagree": 2, "too_close_to_tell": 1}, "mean_difference": -36.0, "mean_absolute_difference_as_percent_of_the_mean_size": 18.0, "mean_absolute_difference_in_changes_between_members_as_percent_of_their_mean_size": 131.2}, "RPBE against r2SCAN": {"on_each_member's_sign": {"agree": 3, "disagree": 0}, "on_each_pair's_order": {"agree": 0, "disagree": 0, "too_close_to_tell": 3}, "mean_difference": -55.0, "mean_absolute_difference_as_percent_of_the_mean_size": 27.5, "mean_absolute_difference_in_changes_between_members_as_percent_of_their_mean_size": 81.2}}}]}